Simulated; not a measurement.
{"subject": "Segregation of Si to the Σ5 (001) twist boundary of W (bcc)", "series": ["Guests at the Σ5 (001) twist boundary of W (bcc), in which the guest changes", "Si at the grain boundaries of W (bcc), in which the boundary changes", "Si at the Σ5 (001) twist boundary of bcc metals, in which the host changes"], "method": "Plane-wave PAW r²SCAN, at a cutoff of 330 eV, with no spin–orbit coupling, zero-point energy or entropy. The periodic cell has 164 sites and one guest for every 1.00 nm² of the boundary, 10.0 Å from its images. Its size is fixed, and its second boundary, whose atoms are held, is 13.9 Å away. The learned potential PET-MAD proposed forms at the boundary from 90 starts. r²SCAN relaxed 9 of those forms, mostly the likeliest to be lowest. The perfect crystal, in a cell of 128 sites, was searched likewise. The starts had the guest both on sites and in holes, and an atom that it replaces goes to the perfect crystal. The boundary has more symmetry than the whole cell, so some of the forms that were relaxed may be near copies. Only the lowest of any that match is listed. A guest beside a vacancy wasn't tried, and a large one may lie lower there. Relaxations ran to 0.015 eV/Å, looser than the program's default, on 4 k-points with a Gaussian smearing of 0.25 eV. Each energy is a single point on 23 k-points, at a smearing of 0.15 eV, with a search for lower electronic states, extrapolated to no smearing. In those the program solves a few k-points and interpolates to the rest, which isn't its default, and the search's trials take a coarser mesh. The other cells' meshes are about as dense. The other methods are such single points on r²SCAN's lowest structures, scaled to their own volume of W: PBEsol (330 eV, lengths × 0.9952) and RPBE (330 eV, lengths × 1.0091). Neighbours are an element's atoms up to 1.25 times as far as its nearest. A segregation energy is a form's energy less that of the guest's lowest form in the perfect crystal, so a negative one means that the boundary binds it. Whether the guest would dissolve or precipitate isn't tested.", "known_errors": "In our tests on 14 cases in metals, twice the area moved the lowest segregation energy by 0.04 eV on average (6% of the mean size, and at most 0.20 eV), and the change in the work of separation by 0.05 eV on average (5% of the mean size, and at most 0.39 eV). Harder searches on other potentials found a form over 0.05 eV lower, in the bulk or at the boundary, in none of 40 random cases, and on the faces in 1 of 40.", "lab_check": "This sort missed its lab check, of segregation energies in metals. Differences between guests' enthalpies in one metal were off by 0.43 eV, or 139% of their measured size. The median of three of our higher-energy boundaries stood for a polycrystal. Ours is the lowest site's energy at 0 K, while a measurement is made hot, and averages over many sites.", "clean_boundary": {"method": "r²SCAN", "crystal": "bcc", "sigma": 5, "disorientation_deg": 36.87, "energy_J_m2": 3.017, "excess_volume_A": 0.27, "work_of_separation_J_m2": 5.6, "roomiest_hole_radius_A": 2.18, "roomiest_hole_radius_in_the_bulk_A": 1.77, "repeat_in_coincidence_cells": 1, "found_by": "A search of 3,122 trials on interatomic potentials, ranked by the learned PET-MAD, varied the grains' slide, the boundary's number of atoms and its repeat, at the crystal's composition. r²SCAN relaxed the lowest candidates, and this is the lowest of those that ended soundly, or the simplest that ties with it. Another form lies within 3% of its energy."}, "in_the_perfect_crystal": [{"form": "in place of W", "r²SCAN": {"site_without_the_guest": {"neighbours": "14 W at a mean 2.92 Å", "Voronoi_volume_A3": 15.9}, "guest_to_neighbours_A": {"W": [2.75, 2.75, 2.75, 2.75, 2.75, 2.75, 2.75, 2.75, 3.14, 3.14, 3.14, 3.14, 3.14, 3.14]}, "guest_Voronoi_volume_A3": 15.9, "largest_move_of_the_host_A": 0.03, "guest_Bader_charge_e": -0.4}}], "at_the_boundary": [{"form": "in place of W, on the plane", "r²SCAN": {"site_without_the_guest": {"neighbours": "10 W at a mean 2.79 Å", "Voronoi_volume_A3": 16.4}, "guest_to_neighbours_A": {"W": [2.62, 2.63, 2.63, 2.66, 2.7, 2.7, 2.74, 2.75, 2.83, 2.94]}, "guest_Voronoi_volume_A3": 15.6, "largest_move_of_the_host_A": 0.23, "guest_Bader_charge_e": -0.51, "segregation_energy_eV": -1.63}}, {"form": "in place of W, 1.5 Å from the plane", "r²SCAN": {"site_without_the_guest": {"neighbours": "12 W at a mean 2.87 Å", "Voronoi_volume_A3": 16.5}, "guest_to_neighbours_A": {"W": [2.54, 2.59, 2.6, 2.7, 2.71, 2.76, 2.85, 2.92, 2.99, 3.06, 3.12]}, "guest_Voronoi_volume_A3": 16.0, "largest_move_of_the_host_A": 0.2, "guest_Bader_charge_e": -0.41, "segregation_energy_eV": -1.28}}, {"form": "in place of W, 1.1 Å from the plane", "r²SCAN": {"site_without_the_guest": {"neighbours": "11 W at a mean 2.92 Å", "Voronoi_volume_A3": 17.6}, "guest_off_that_site_A": 0.57, "guest_to_neighbours_A": {"W": [2.61, 2.62, 2.64, 2.66, 2.69, 2.71, 2.78, 2.84, 2.92, 3.12]}, "guest_Voronoi_volume_A3": 16.2, "largest_move_of_the_host_A": 0.33, "guest_Bader_charge_e": -0.43, "segregation_energy_eV": -1.16}}, {"form": "in place of W, 3.1 Å from the plane (the tightest site)", "r²SCAN": {"site_without_the_guest": {"neighbours": "13 W at a mean 2.88 Å", "Voronoi_volume_A3": 15.6}, "guest_to_neighbours_A": {"W": [2.63, 2.63, 2.64, 2.64, 2.68, 2.69, 2.87, 2.87, 2.98, 3.12, 3.13, 3.15, 3.15]}, "guest_Voronoi_volume_A3": 15.3, "largest_move_of_the_host_A": 0.11, "guest_Bader_charge_e": -0.48, "segregation_energy_eV": -0.62}}, {"form": "in place of W, 0.6 Å from the plane (the roomiest site)", "r²SCAN": {"site_without_the_guest": {"neighbours": "13 W at a mean 2.98 Å", "Voronoi_volume_A3": 17.7}, "guest_off_that_site_A": 0.38, "guest_to_neighbours_A": {"W": [2.59, 2.63, 2.67, 2.68, 2.73, 2.78, 2.99, 3.07, 3.09, 3.1, 3.13, 3.21]}, "guest_Voronoi_volume_A3": 16.8, "largest_move_of_the_host_A": 0.2, "guest_Bader_charge_e": -0.38, "segregation_energy_eV": -0.5}}], "lowest_form": {"segregation_energy_eV": {"r²SCAN": -1.63, "PBEsol": -1.41, "RPBE": -1.46}, "agreement": "The methods agree on the sign. In r²SCAN, PBEsol and RPBE the boundary binds the guest. They span 0.22 eV, or 13% of the largest."}, "cohesion": {"method": "The cell is parted at the weakest cut that was found for the clean boundary (others may be as weak) by 13 Å of vacuum, with a dipole correction, and relaxed. The change in the work of separation is the guest's energy on the faces less that in its lowest form at the boundary (Rice and Wang's measure), so a positive one strengthens it and a negative one embrittles it. This is ideal brittle parting, with no plasticity, and it matters only as far as the guest gathers there. r²SCAN relaxed 4 of the potential's forms on the faces. Some places that would also draw an added W atom out of the perfect crystal aren't counted for an added guest.", "lab_check": "This sort passed its lab check, of the sign of a guest's effect on cohesion in metals. Most of those measurements are loose, and the size of the change is unchecked.", "with_the_guest_in_its_lowest_form_on_or_just_under_either_face": {"form": "in place of W, 0.2 Å beneath the outermost plane of a face", "r²SCAN": {"site_without_the_guest": {"neighbours": "6 W at a mean 2.74 Å"}, "guest_to_neighbours_A": {"W": [2.55, 2.55, 2.57, 2.57, 2.74, 3.09]}, "largest_move_of_the_host_A": 0.14, "guest_Bader_charge_e": -0.61, "change_in_work_function_eV": 0.17, "segregation_energy_eV": -2.98}, "change_in_work_of_separation_eV_per_guest": {"r²SCAN": -1.34, "PBEsol": -1.31, "RPBE": -1.25}, "at_this_coverage": {"r²SCAN": {"J_m2": -0.21, "percent_of_the_clean_work": -3.8}}, "agreement": "The methods agree on the sign. In r²SCAN, PBEsol and RPBE it lowers the work of separation of the boundary. They span 0.09 eV, or 7% of the largest."}, "with_the_guest_left_where_that_cut_finds_it": "the same form"}, "structure": {"about": "The lowest form at the boundary, relaxed in r²SCAN, in Å, from the guest outwards. The boundary is normal to z.", "cell": [[10.021, 0.0, 0.0], [0.0, 10.021, 0.0], [-1.016, -0.998, 26.527]], "atoms": "Si 0.00 0.00 0.00; W -2.45 -0.37 -0.87; W 1.93 1.12 -1.38; W -1.71 1.70 1.05; W 0.42 0.71 2.53; W -1.09 -2.46 0.07; W 2.54 -0.21 0.88; W 1.40 -2.20 -0.84; W -0.93 2.20 -1.36; W -0.07 0.11 -2.83; W 1.05 2.67 0.64; W -2.53 -0.42 2.46; W 1.35 -2.24 2.48; W -1.04 -2.78 -2.80; W 2.93 -0.85 -2.89; W -0.59 -1.32 4.08; W -3.06 1.17 -2.94; W 0.99 3.19 -2.86; W -1.60 -3.35 2.54; W 0.57 -4.34 1.06; W -0.59 3.69 2.58; W 3.83 2.46 0.11; W 3.39 1.66 2.57; W -3.84 -2.37 0.75; W -4.48 0.66 1.06; W -1.62 1.68 4.09; W -3.70 2.81 -0.94; W 2.41 -0.32 4.10; W 3.31 -3.29 1.06; W 0.94 -1.84 -4.40; W -2.06 -0.83 -4.41; W 1.95 1.17 -4.44; W 4.86 0.05 -1.35; W -1.03 2.17 -4.44; W 1.41 2.69 4.07; W -3.04 -3.83 -1.37; W -0.13 -4.89 -1.37; W 4.04 -2.78 -1.38; W 1.94 -3.82 -2.94; W -3.69 2.79 2.42; W -4.02 -1.83 -2.86; W 4.42 -1.31 2.56; W -2.26 4.73 0.74; W 3.97 2.20 -2.78; W 2.52 4.66 -0.85; W -2.08 4.16 -2.85; W 0.41 0.68 5.67; W 2.53 4.57 2.42; W -3.59 -2.32 4.09; W 0.44 -4.32 4.10; W -0.05 0.17 -6.02; W -4.57 0.69 4.10; W -2.59 -0.32 5.67; W 3.40 -3.33 4.09; W 1.41 -2.32 5.67; W -0.07 -4.84 -4.45; W 3.98 -2.84 -4.45; W -3.06 -3.84 -4.44; W 4.94 0.17 -4.45; W -1.06 -2.83 -6.00; W -2.58 4.69 4.08; W 2.96 4.18 -4.39; W 2.95 -0.83 -6.01; W -4.55 -4.28 2.57; W -4.06 3.17 -4.38; W -1.58 -3.33 5.68; W -0.58 3.69 5.68; W 3.43 1.68 5.68; W 0.95 3.18 -6.01; W -3.06 1.17 -6.04; W -4.99 4.89 0.11; W 4.43 3.69 4.10; W -3.59 2.69 5.66; W 4.42 -1.32 5.68; W -0.58 -1.32 7.26; W 1.95 -3.84 -6.04; W -4.06 -1.84 -6.01; W 4.95 -4.89 -2.79; W 3.95 2.18 -5.99; W -2.06 4.18 -6.00; W -1.59 1.69 7.24; W 2.43 -0.32 7.24; W 2.43 4.69 5.66; W 0.94 -1.83 -7.57; W 1.42 2.68 7.23; W -2.06 -0.83 -7.60; W 1.95 1.18 -7.59; W -1.05 2.17 -7.60; W -3.59 -2.33 7.24; W 0.43 -4.33 7.26; W -4.59 -4.32 5.68; W -4.58 0.68 7.26; W 3.42 -3.32 7.24; W 0.42 0.67 8.83; W -2.58 4.69 7.24; W 3.96 -2.84 -7.61; W -3.07 -3.84 -7.59; W 4.95 0.17 -7.59; W -4.07 3.18 -7.56; W 2.95 4.18 -7.59; W -0.06 5.18 -7.59; W -2.58 -0.32 8.83; W -0.06 0.17 -9.21; W 1.40 -2.33 8.83; W 4.43 3.69 7.26; W 4.96 5.17 -6.01; W -1.55 -3.32 8.84; W -0.58 3.70 8.83; W 3.46 1.69 8.84; W -1.08 -2.83 -9.15; W 2.97 -0.84 -9.15; W 0.95 3.18 -9.16; W -3.06 1.18 -9.21; W -3.62 2.68 8.83; W 4.43 -1.31 8.83; W 1.95 -3.84 -9.21; W -4.07 -1.83 -9.16; W 3.93 2.18 -9.15; W -2.04 4.17 -9.15; W -0.68 -1.21 10.50; W 2.43 -5.34 8.82; W -1.55 1.73 10.35; W 2.43 -0.32 10.34; W 1.39 2.63 10.35; W 0.94 -1.83 -10.66; W -4.59 -4.34 8.83; W 1.92 1.17 -10.73; W -2.05 -0.78 -10.81; W -1.07 2.13 -10.81; W -3.62 -2.38 10.35; W 3.46 -3.28 10.35; W 0.53 -4.44 10.50; W -4.48 0.57 10.50; W 4.95 5.18 -9.20; W -3.09 -3.85 -10.73; W 4.98 0.18 -10.74; W -4.07 3.18 -10.66; W 3.94 -2.89 -10.81; W -2.58 -5.33 10.34; W -0.03 5.19 -10.74; W 4.33 3.80 10.50; W 2.96 4.23 -10.81; W 1.29 -2.29 11.87; W 0.72 0.72 12.17; W -1.43 -3.37 11.88; W 3.58 1.64 11.88; W 3.02 -0.76 -12.23; W -1.15 -2.90 -12.23; W 0.94 3.18 -12.23; W 0.35 -0.22 -12.71; W -0.86 3.64 12.16; W -3.72 2.72 11.87; W 4.15 -1.37 12.16; W -2.01 0.90 12.80; W 3.86 2.11 -12.23; W -4.07 -1.83 -12.23; W -1.99 4.25 -12.23; W 1.54 -3.45 -12.69; W -3.47 1.56 -12.69; W -3.15 -1.55 12.81; W 1.86 3.46 12.81; W -4.29 -4.29 12.17; W 3.00 -4.11 12.80; W 5.36 4.79 -12.71"}, "run_times": ["relaxations with the learned potential PET-MAD, which propose the guest's sites, 3 runs (128 to 164 atoms): 152 to 385 s each on 16 vCPUs (AMD EPYC, Intel Xeon).", "r²SCAN relaxation, 21 runs (128 to 165 atoms): 111 to 1,949 s each on 8 vCPUs (AMD EPYC, AMD EPYC 9755, Intel Xeon, Intel Xeon 6975P-C).", "r²SCAN single point, with a search for lower electronic states, in the DFT code (128 atoms): 31 s on one H200.", "r²SCAN single point, with a search for lower electronic states, in the DFT code, 10 runs (128 to 164 atoms): 715 to 2,541 s each on 16 vCPUs (AMD EPYC, AMD EPYC 9755, Intel Xeon, Intel Xeon 6975P-C).", "PBEsol stresses of the perfect crystal, for its lattice, in the DFT code (1 atoms): 4 s on 16 vCPUs (AMD EPYC).", "PBEsol single point, with a search for lower electronic states, in the DFT code (128 atoms): 212 s on 16 vCPUs (Intel Xeon).", "PBEsol single point, with a search for lower electronic states, in the DFT code (128 atoms): 14 s on one H200.", "RPBE stresses of the perfect crystal, for its lattice, in the DFT code (1 atoms): 5 s on 16 vCPUs (AMD EPYC).", "RPBE single point, with a search for lower electronic states, in the DFT code (128 atoms): 123 s on 16 vCPUs (Intel Xeon).", "RPBE single point, with a search for lower electronic states, in the DFT code (128 atoms): 12 s on one H200.", "PBEsol single point, with a search for lower electronic states, in the DFT code, 4 runs (164 atoms): 24 to 41 s each on one H100.", "RPBE single point, with a search for lower electronic states, in the DFT code, 4 runs (164 atoms): 26 to 38 s each on one H100.", "r²SCAN single point, with a search for lower electronic states, in the DFT code, 3 runs (164 to 165 atoms): 59 to 81 s each on one H100."]}